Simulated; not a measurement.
{"formula": "PdPtSi", "space_group": "Pnma", "property": "Bader charges", "method": {"name": "r²SCAN, with Bader's analysis of the density", "program": "our DFT code", "known_error": "In our tests on over 100 crystals, our DFT code's and VASP's mean charges of an element differed by 0.01 e in the median, and by about 0.3 e at most, in perchlorates, where our DFT code's match a calculation with all the electrons."}, "notes": ["A Bader charge is not an oxidation state: in a salt it's usually smaller, and in an alloy it also counts how the atoms share the space.", "Our own script averages the atoms' charges, and gives any maximum of the density on a bond between two like atoms of a non-metal or metalloid to those atoms.", "Electrons between the atoms, as in an electride, count as an atom's unless the density has a maximum there.", "The values leave out spin–orbit coupling."], "structure": {"cell": {"a": 6.424, "b": 3.751, "c": 7.224}, "sites": [["Pd", "4c", 0.029, 0.25, 0.1544], ["Pt", "4c", 0.1401, 0.25, 0.5747], ["Si", "4c", 0.2576, 0.25, 0.8812]], "relaxed_in": "r²SCAN", "starting_structure": "a guess, made by putting other elements into another crystal's structure, and relaxing or resizing it with learned potentials"}, "values": {"mean_charges_e": {"Pd": -0.12, "Pt": -1.21, "Si": 1.33}, "mean_basin_volumes_Å3": {"Pd": 15.6, "Pt": 19.0, "Si": 8.9}}, "ground_state": {"method": "r²SCAN", "program": "our DFT code", "energy_above_hull_meV_per_atom": 0, "magnetic_order": "none"}, "run_times": {"this_property": ["Our DFT code, r²SCAN single point with Bader charges (12 atoms, 500 k-points): 61 s on 4 vCPUs (AMD EPYC)."]}}